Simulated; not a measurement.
{"material": "Im-3m Fe(110) on Cmce LaOS(111)", "family": "metals on semiconductors and insulators", "design": {"substrate": "LaOS", "film": "Fe", "fit": 1}, "method": "One abrupt interface between two stoichiometric slabs in vacuum, at 0 K, with the film strained to the substrate. Indices are on the axes of each space group's standard setting. Each crystal was relaxed beforehand in r²SCAN+rVV10 in VASP. The learned potential PET-MAD ranked its faces and endings, and with D3 chose the arrangement, and but for magnetic metals and some other magnets set the film's thinning and inner displacements and each slab's far face, which DFT holds as they are. r²SCAN+rVV10 in our DFT code (PAW, 480 eV, dipole correction) relaxed up to 6 Å on each side of the interface, and the same atoms of each slab alone, for up to three pairs of endings. The values are those of the pair with the highest work of separation less the cost of its two cuts, which is the potential's less what the bare slabs gain in DFT. Band edges are those of the unstrained bulk crystals in HSE06, plus any spin–orbit shift from r²SCAN in VASP, lined up by the atoms' potentials in each slab's middle, and followed to the interface along any field there.", "check_against_measurements": {"summary": "The barriers were compared with published measurements on 249 pairs, whatever face was measured and with a pair's two barriers related by its measured gap, and were 0.45 eV off for electrons and 0.53 for holes (root mean square), with the largest misses on wide gaps. Their differences between two substrates under one metal beat predicting none, though for electrons only narrowly without the gaps of over 5 eV, but those between two metals on one substrate didn't: they were 0.44 eV off against 0.38, though 70% of those measured at 0.2 eV or more had the right sign. The works were compared with those of 62 pairs, mostly from liquid drops on ceramics or glass and then raised by 28% (the median by which the solid metals' calculated surface energies exceed their liquids' measured surface tensions), and were 0.76 J/m² too high on average, most of all on nitrides, SiC and diamond, and their differences were worse than predicting none (1.04 against 0.54 J/m²). The dipole is unchecked. Where two metals' barriers were calculated to differ by 0.65 eV or more, the measured difference was typically a third of that, so a ranking of metals is the calculation's, and may not hold in real contacts. The 25 electron barriers that were calculated at 0.6 eV or less, with 1.5 eV or more for holes, were 0.5 eV too low on average. About a fifth of the library was added after this comparison: most of its magnets, ordered alloys and semimetals, every crystal of over 24 atoms, and those with Pr, Nd or a noble gas. Eleven electron barriers with those metals, seven of them Cr's, were then 0.77 eV off, or 0.43 without Cr on BN, which was 2.2 eV too low. Three more were stopped unfinished.", "properties": {"electron barrier": {"bar": "missed, with an error in a change of substrate of 0.63 eV, against a bar of 0.40 and 1.31 for predicting no change", "least_change_taken_as_resolved": "0.65 eV"}, "hole barrier": {"bar": "missed, with an error in a change of substrate of 0.80 eV, against a bar of 0.40 and 1.71 for predicting no change", "least_change_taken_as_resolved": "0.8 eV"}}, "failed": {"a barrier's change between two metals on one substrate": "an error of 0.44 eV, against a bar of 0.40 and 0.38 for predicting no change", "work of separation": "an error in a change of 1.04 J/m², against a bar of 0.45 and 0.54 for predicting no change"}}, "known_limit": "Against measurements of liquid metals on crystals with a gap, this method's works of separation did worse than predicting no change. They are those of ideal, clean faces, and can be many times the measured ones, above all on diamond, SiC and nitrides. Our DFT code often warns that a k-mesh, which is shifted off Γ, lacks the crystal's symmetry. For 107 bulk crystals with that warning, the HSE06 gaps were within 0.1 eV of VASP's. Its effect on the slabs is untested.", "warnings": ["Nothing tests how far the two crystals would react in time, or whether this interface could be grown. Other faces, endings or oxygen contents can give very different values."], "caution": "Some of these results are doubtful; see the notes after them.", "substrate": {"formula": "LaOS", "space_group": "Cmce", "lattice_lengths_A": [13.189, 5.927, 5.923], "face": "(111)", "cells_in_the_ending": 1, "outer_planes_before_relaxing": "La₂, O₂S at 0.4 Å, S₂ at 1.4 Å, O₂S at 2.4 Å", "on_the_relaxed_bare_face": "each element's outermost atom lies at a depth of 0.0 Å for S, 0.6 Å for La and 0.8 Å for O", "hse06_gap_eV": 2.51, "r2scan_rvv10_gap_without_spin_orbit_coupling_eV": 1.82, "spin_orbit_coupling_included": true, "bare_ionisation_energy_eV": 3.67, "bare_electron_affinity_eV": 1.16}, "film": {"formula": "Fe", "space_group": "Im-3m", "lattice_lengths_A": [2.855, 2.855, 2.855], "face": "(110)", "cells_in_the_ending": 1, "outer_planes_before_relaxing": "Fe, Fe at 2.0 Å", "note": "The lattice lengths are the unstrained crystal's, and the bare levels the strained film's.", "bare_work_function_eV": 5.0}, "fit": "10 cells of Fe(110) on 1 of LaOS(111), with [1-12] along [1-10], in 58.0 Å² and 120 atoms; the film is strained by +3.4% and −2.7% in the plane and −0.4% along its normal", "values": {"electron_barrier_eV": 1.61, "hole_barrier_eV": 0.9, "work_of_separation_J_per_m2": 1.64, "shortest_distance_across_A": 1.92, "interface_dipole_eV": 2.23}, "standard_errors": {}, "definitions": {"electron_barrier_eV": "The substrate's conduction edge less the Fermi level.", "hole_barrier_eV": "The Fermi level less the substrate's valence edge.", "work_of_separation_J_per_m2": "The energy to part the interface into two relaxed slabs, with the film still strained.", "shortest_distance_across_A": "The shortest distance between an atom of the substrate and one of the film.", "interface_dipole_eV": "How far joining raises the film's levels against the substrate's, from where a common vacuum level puts them."}, "search": ["the learned potential PET-MAD, with D3's dispersion, relaxed 32 placings, and has a work of separation of 1.59 J/m² for this one", "LaOS ends, before relaxing and in one cell of its face, in La₂, O₂S at 0.4 Å, S₂ at 1.4 Å, O₂S at 2.4 Å", "the potential has no spin, and was given Cr in place of Fe", "in the search, ferromagnetic Fe kept its bulk's structure throughout"], "other_endings": [], "bonding": "shortest distance across 1.92 Å (Fe–O, the film's atom first); contacts within 1.17 times their covalent radii and 0.7 Å of both atoms' shortest: Fe–O 3.4 per nm² at 1.92–1.93 Å, Fe–S 6.9 per nm² at 2.24–2.46 Å, Fe–La 5.2 per nm² at 3.04–3.37 Å", "structure": {"cell_A": [[7.23, 0.0, 0.0], [-2.43, 8.019, 0.0], [0.0, 0.0, 46.08]], "symbols": "La La O S O S S O S O La La La La O S O S S O S O La La La La O S O S S O S O La La La La O S O S S O S O La La La La O S O S S O S O La La Fe Fe Fe Fe Fe Fe Fe Fe Fe Fe Fe Fe Fe Fe Fe Fe Fe Fe Fe Fe Fe Fe Fe Fe Fe Fe Fe Fe Fe Fe Fe Fe Fe Fe Fe Fe Fe Fe Fe Fe Fe Fe Fe Fe Fe Fe Fe Fe Fe Fe Fe Fe Fe Fe Fe Fe Fe Fe Fe Fe", "substrate_atoms": 60, "positions_from_the_learned_potential_A": [[4.3, 5.78, 7.66], [5.53, 1.61, 7.67], [2.69, 7.4, 7.89], [1.04, 0.34, 7.08], [4.1, 3.44, 7.84], [0.32, 3.4, 8.82], [-0.28, 5.41, 8.83], [3.56, 5.48, 9.79], [1.12, 0.36, 9.18], [4.75, 1.43, 9.83], [3.12, 3.15, 10.0], [1.87, 7.13, 10.08], [6.47, 1.98, 11.4], [5.27, 5.97, 11.41], [4.77, 3.67, 11.7], [0.86, 4.64, 11.71], [3.6, 7.65, 11.75], [0.24, 7.75, 12.71], [2.07, 1.73, 12.71], [5.97, 1.84, 13.69], [1.46, 4.83, 13.71], [4.78, 5.81, 13.73], [3.09, 7.51, 14.07], [4.31, 3.5, 14.07], [-0.78, 6.34, 15.35], [0.44, 2.33, 15.35], [7.19, 0.02, 15.69], [3.28, 1.0, 15.71], [6.0, 3.99, 15.73], [2.67, 4.1, 16.7], [2.07, 6.1, 16.71], [-1.26, 6.22, 17.68], [3.89, 1.19, 17.7], [-0.02, 2.17, 17.73], [5.52, 3.87, 18.06], [4.31, 7.88, 18.06], [1.65, 2.69, 19.34], [0.44, 6.7, 19.34], [-0.04, 4.39, 19.68], [3.28, 5.38, 19.7], [1.2, 0.34, 19.72], [5.1, 0.46, 20.7], [4.5, 2.46, 20.7], [1.23, 2.58, 21.62], [3.91, 5.56, 21.69], [-0.01, 6.54, 21.71], [0.69, 0.25, 22.05], [-0.49, 4.19, 22.04], [1.64, 7.07, 23.4], [2.91, 3.05, 23.4], [2.43, 0.76, 23.6], [6.17, 1.88, 24.06], [1.25, 4.72, 23.62], [5.03, 4.82, 24.6], [4.39, 6.85, 24.65], [0.66, 6.77, 25.49], [5.43, 2.64, 27.29], [2.0, 2.77, 25.58], [0.43, 4.45, 25.74], [1.63, 0.52, 25.77], [0.55, 1.97, 39.0], [6.57, 1.17, 36.99], [0.55, 1.97, 34.98], [6.57, 1.17, 32.96], [0.55, 1.97, 30.95], [6.57, 1.17, 28.94], [0.54, 4.38, 39.0], [-0.66, 3.57, 36.99], [0.54, 4.38, 34.98], [-0.66, 3.57, 32.96], [0.54, 4.38, 30.95], [-0.66, 3.57, 28.94], [2.95, 3.57, 39.0], [1.75, 2.77, 36.99], [2.95, 3.57, 34.98], [1.75, 2.77, 32.96], [2.95, 3.57, 30.95], [1.75, 2.77, 28.94], [5.36, 2.77, 39.0], [4.16, 1.97, 36.99], [5.36, 2.77, 34.98], [4.16, 1.97, 32.96], [5.36, 2.77, 30.95], [4.16, 1.97, 28.94], [0.53, 6.78, 39.0], [-0.67, 5.98, 36.99], [0.53, 6.78, 34.98], [-0.67, 5.98, 32.96], [0.53, 6.78, 30.95], [-0.67, 5.98, 28.94], [2.95, 5.98, 39.0], [1.74, 5.18, 36.99], [2.95, 5.98, 34.98], [1.74, 5.18, 32.96], [2.95, 5.98, 30.95], [1.74, 5.18, 28.94], [5.36, 5.18, 39.0], [4.16, 4.38, 36.99], [5.36, 5.18, 34.98], [4.16, 4.38, 32.96], [5.36, 5.18, 30.95], [4.16, 4.38, 28.94], [2.96, 1.17, 39.0], [1.76, 0.37, 36.99], [2.96, 1.17, 34.98], [1.76, 0.37, 32.96], [2.96, 1.17, 30.95], [1.76, 0.37, 28.94], [5.37, 0.37, 39.0], [1.74, 7.58, 36.99], [5.37, 0.37, 34.98], [1.74, 7.58, 32.96], [5.37, 0.37, 30.95], [1.74, 7.58, 28.94], [-1.88, 7.58, 39.0], [4.15, 6.78, 36.99], [-1.88, 7.58, 34.98], [4.15, 6.78, 32.96], [-1.88, 7.58, 30.95], [4.15, 6.78, 28.94]], "relaxed_positions_A": [[4.3, 5.78, 7.66], [5.53, 1.61, 7.67], [2.69, 7.4, 7.89], [1.04, 0.34, 7.08], [4.1, 3.44, 7.84], [0.32, 3.4, 8.82], [-0.28, 5.41, 8.83], [3.56, 5.48, 9.79], [1.12, 0.36, 9.18], [4.75, 1.43, 9.83], [3.12, 3.15, 10.0], [1.87, 7.13, 10.08], [6.47, 1.98, 11.4], [5.27, 5.97, 11.41], [4.77, 3.67, 11.7], [0.86, 4.64, 11.71], [3.6, 7.65, 11.75], [0.24, 7.75, 12.71], [2.07, 1.73, 12.71], [5.97, 1.84, 13.69], [1.46, 4.83, 13.71], [4.78, 5.81, 13.73], [3.09, 7.51, 14.07], [4.31, 3.5, 14.07], [-0.78, 6.34, 15.35], [0.44, 2.33, 15.35], [7.19, 0.02, 15.69], [3.28, 1.0, 15.71], [6.0, 3.99, 15.73], [2.67, 4.1, 16.7], [2.07, 6.1, 16.71], [-1.26, 6.22, 17.68], [3.89, 1.19, 17.7], [-0.02, 2.17, 17.73], [5.52, 3.87, 18.06], [4.31, 7.88, 18.06], [1.65, 2.69, 19.34], [0.44, 6.7, 19.34], [-0.04, 4.39, 19.68], [3.28, 5.38, 19.7], [1.2, 0.34, 19.72], [5.1, 0.46, 20.7], [4.5, 2.46, 20.7], [1.26, 2.6, 21.65], [3.88, 5.57, 21.69], [0.02, 6.55, 21.79], [0.69, 0.24, 22.05], [-0.49, 4.2, 22.06], [1.64, 7.09, 23.45], [2.91, 3.06, 23.27], [2.44, 0.8, 23.71], [6.23, 1.83, 24.0], [1.27, 4.71, 23.77], [4.96, 4.74, 24.57], [4.36, 6.76, 24.56], [0.78, 6.87, 25.9], [5.32, 2.42, 27.18], [1.71, 2.71, 26.37], [0.28, 4.43, 25.85], [1.41, 0.5, 25.82], [0.44, 1.7, 38.73], [6.47, 0.89, 36.71], [0.44, 1.7, 34.7], [6.46, 0.89, 32.67], [0.46, 1.71, 30.63], [6.52, 0.93, 28.63], [0.44, 4.1, 38.73], [-0.77, 3.3, 36.71], [0.44, 4.1, 34.7], [-0.77, 3.3, 32.7], [0.44, 4.13, 30.74], [-0.69, 3.38, 28.8], [2.85, 3.3, 38.73], [1.65, 2.5, 36.71], [2.85, 3.3, 34.7], [1.64, 2.5, 32.67], [2.84, 3.3, 30.6], [1.69, 2.58, 28.29], [5.26, 2.5, 38.73], [4.06, 1.7, 36.71], [5.26, 2.5, 34.7], [4.06, 1.69, 32.69], [5.26, 2.48, 30.7], [3.99, 1.49, 28.72], [0.43, 6.51, 38.73], [-0.77, 5.71, 36.71], [0.43, 6.51, 34.7], [-0.77, 5.72, 32.68], [0.47, 6.55, 30.61], [-0.84, 5.78, 28.73], [2.84, 5.71, 38.73], [1.64, 4.9, 36.71], [2.84, 5.71, 34.7], [1.65, 4.91, 32.71], [2.89, 5.68, 30.74], [1.66, 4.98, 28.85], [5.26, 4.9, 38.73], [4.05, 4.1, 36.71], [5.26, 4.9, 34.7], [4.05, 4.09, 32.69], [5.25, 4.9, 30.68], [4.11, 4.06, 28.55], [2.86, 0.89, 38.73], [1.65, 0.09, 36.71], [2.86, 0.89, 34.7], [1.65, 0.09, 32.7], [2.85, 0.92, 30.73], [1.65, 0.16, 28.83], [5.27, 0.09, 38.73], [1.63, 7.31, 36.71], [5.27, 0.09, 34.7], [1.64, 7.31, 32.68], [5.22, 0.06, 30.57], [1.28, 7.13, 27.74], [-1.98, 7.31, 38.73], [4.05, 6.51, 36.71], [-1.98, 7.31, 34.7], [4.05, 6.51, 32.71], [-2.03, 7.3, 30.69], [3.87, 6.51, 28.68]], "largest_force_eV_per_A": 0.067}, "notes_on_the_results": {"warnings": ["The joined cell has rearranged, moving an atom of S in LaOS by 1.9 Å, and another search could end elsewhere.", "The crystals have begun to react or mix, and the values include that. These atoms have lost at least half of their shortest bonds to their own crystal, and are bonded to the other: 1 S of LaOS (from S to Fe)."]}, "run_times": ["structure search with the learned potential PET-MAD and D3 (120 atoms): 144 s on 16 vCPUs (AMD EPYC).", "r²SCAN+rVV10 potentials and edges of a bulk crystal in our DFT code (12 atoms): 8 s on 16 vCPUs (AMD EPYC).", "HSE06 band edges of a bulk crystal in our DFT code (12 atoms): 12 s on 16 vCPUs (AMD EPYC).", "r²SCAN+rVV10 relaxation of a slab in our DFT code, 4 runs (60 to 120 atoms): 32 to 1,936 s each on 16 vCPUs (AMD EPYC).", "r²SCAN+rVV10 single point of a slab in our DFT code (120 atoms): 451 s on 60 vCPUs (Intel Xeon).", "r²SCAN+rVV10 single point of a slab in our DFT code, 2 runs (60 atoms): 71 to 276 s each on 16 vCPUs (AMD EPYC)."]}